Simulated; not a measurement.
{"material": "I-42d CaGeN₂(001) on P6₃mc GaN(11-20)", "family": "junctions of semiconductors and insulators", "design": {"substrate": "GaN", "film": "CaGeN2", "fit": 1}, "method": "One abrupt interface between two stoichiometric slabs in vacuum, at 0 K, with the film strained to the substrate. Indices are on the axes of each space group's standard setting. Each crystal was relaxed beforehand in r²SCAN+rVV10 in VASP. The learned potential PET-MAD ranked its faces and endings, and with D3 chose the arrangement, and but for magnetic metals and some other magnets set the film's thinning and inner displacements and each slab's far face, which DFT holds as they are. r²SCAN+rVV10 in our DFT code (PAW, 480 eV, dipole correction) relaxed up to 6 Å on each side of the interface, and the same atoms of each slab alone, for up to three pairs of endings. The values are those of the pair with the highest work of separation less the cost of its two cuts, which is the potential's less what the bare slabs gain in DFT. Band edges are those of the unstrained bulk crystals in HSE06, plus any spin–orbit shift from r²SCAN in VASP, lined up by the atoms' potentials in each slab's middle, and followed to the interface along any field there.", "check_against_measurements": {"summary": "The valence offsets were compared with published measurements on 103 pairs, whatever face was measured, and the conduction offsets on 40, many of them derived from measured gaps. They were 0.91 and 0.93 eV off (root mean square). Half of the valence offsets were within 0.38 eV, but 19 missed by over 1 eV, and the worst by 3.9 eV. Sorted afterwards, those with a face that is said to be made neutral by a partly filled plane, or with a warning of a field, did no better than predicting no change, and those with a gap of over 6 eV were about 1.2 eV off. The work and the dipole are unchecked. About a fifth of the library was added after this comparison: most of its magnets, ordered alloys and semimetals, every crystal of over 24 atoms, and those with Pr, Nd or a noble gas.", "properties": {"valence offset": {"bar": "missed, with a mean error in a change of 0.92 eV, against a bar of 0.35 and 1.76 for predicting no change", "least_change_taken_as_resolved": "0.95 eV"}, "conduction offset": {"bar": "missed, with a mean error in a change of 0.70 eV, against a bar of 0.35 and 1.42 for predicting no change", "least_change_taken_as_resolved": "0.95 eV"}}}, "warnings": ["Nothing tests how far the two crystals would react in time, or whether this interface could be grown. Other faces, endings or oxygen contents can give very different values."], "caution": "Some of these results are doubtful; see the notes after them.", "substrate": {"formula": "GaN", "space_group": "P6_3mc", "lattice_lengths_A": [3.182, 3.182, 5.183], "face": "(11-20)", "cells_in_the_ending": 1, "outer_planes_before_relaxing": "Ga₂N₂, Ga₂N₂ at 1.6 Å", "on_the_relaxed_bare_face": "each element's outermost atom lies at a depth of 0.0 Å for N and 0.2 Å for Ga", "hse06_gap_eV": 3.2, "r2scan_rvv10_gap_without_spin_orbit_coupling_eV": 2.32, "spin_orbit_coupling_included": true, "bare_ionisation_energy_eV": 6.63, "bare_electron_affinity_eV": 3.43}, "film": {"formula": "CaGeN2", "space_group": "I-42d", "lattice_lengths_A": [5.435, 5.435, 7.067], "face": "(001)", "cells_in_the_ending": 1, "outer_planes_before_relaxing": "N, CaGe at 0.9 Å, N₂ at 1.8 Å, CaGe at 2.7 Å (the cut goes through a plane of N₂, and leaves it partly filled, with N)", "on_the_relaxed_bare_face": "each element's outermost atom lies at a depth of 0.0 Å for N, 0.3 Å for Ca and 0.7 Å for Ge", "note": "The lattice lengths are the unstrained crystal's, and the bare levels the strained film's.", "hse06_gap_eV": 4.01, "r2scan_rvv10_gap_without_spin_orbit_coupling_eV": 3.28, "spin_orbit_coupling_included": true, "bare_ionisation_energy_eV": 5.05, "bare_electron_affinity_eV": 1.04}, "fit": "1 cell of CaGeN₂(001) on 1 of GaN(11-20), with [010] along [0001], in 28.6 Å² and 92 atoms; the film is strained by +1.4% and −4.7% in the plane and +3.5% along its normal", "values": {"valence_offset_eV": -0.78, "conduction_offset_eV": 0.03, "work_of_separation_J_per_m2": 3.3, "shortest_distance_across_A": 1.88, "interface_dipole_eV": -2.35, "alignment": "between types I and II, as the two conduction edges are nearly level"}, "standard_errors": {}, "definitions": {"valence_offset_eV": "The film's valence edge less the substrate's.", "conduction_offset_eV": "The film's conduction edge less the substrate's.", "work_of_separation_J_per_m2": "The energy to part the interface into two relaxed slabs, with the film still strained.", "shortest_distance_across_A": "The shortest distance between an atom of the substrate and one of the film.", "interface_dipole_eV": "How far joining raises the film's levels against the substrate's, from where a common vacuum level puts them."}, "search": ["the learned potential PET-MAD, with D3's dispersion, relaxed 32 placings, and has a work of separation of 3.31 J/m² for this one", "GaN ends, before relaxing and in one cell of its face, in Ga₂N₂, Ga₂N₂ at 1.6 Å", "CaGeN₂ ends, before relaxing and in one cell of its face, in N, CaGe at 0.9 Å, N₂ at 1.8 Å, CaGe at 2.7 Å (the cut goes through a plane of N₂, and leaves it partly filled, with N)"], "other_endings": [], "bonding": "shortest distance across 1.88 Å (Ge–N, the film's atom first); contacts within 1.17 times their covalent radii and 0.7 Å of both atoms' shortest: Ge–N 3.5 per nm² at 1.88 Å, N–Ga 7.0 per nm² at 1.93–2.01 Å, Ca–N 3.5 per nm² at 2.22 Å", "structure": {"cell_A": [[5.183, 0.0, 0.0], [0.0, 5.512, 0.0], [0.0, 0.0, 51.2]], "symbols": "Ga Ga N N Ga Ga N N Ga Ga N N Ga Ga N N Ga Ga N N Ga Ga N N Ga Ga N N Ga Ga N N Ga Ga N N Ga Ga N N Ga Ga N N Ga Ga N N N Ca Ge N N Ca Ge N N Ca Ge N N Ca Ge N N Ca Ge N N Ca Ge N N Ca Ge N N Ca Ge N N Ca Ge N N Ca Ge N N Ca Ge N", "substrate_atoms": 48, "positions_from_the_learned_potential_A": [[5.06, 0.73, 6.74], [2.46, 4.78, 6.73], [3.25, 0.93, 6.51], [0.66, 4.57, 6.51], [5.18, 3.65, 8.06], [2.59, 1.86, 8.06], [3.23, 3.68, 8.09], [0.64, 1.84, 8.1], [5.18, 0.91, 9.71], [2.59, 4.6, 9.71], [3.22, 0.93, 9.68], [0.63, 4.58, 9.68], [5.18, 3.67, 11.28], [2.59, 1.84, 11.28], [3.23, 3.67, 11.28], [0.64, 1.84, 11.28], [5.18, 0.92, 12.87], [2.59, 4.59, 12.87], [3.23, 0.92, 12.87], [0.64, 4.59, 12.87], [5.18, 3.67, 14.46], [2.59, 1.84, 14.46], [3.23, 3.67, 14.46], [0.64, 1.84, 14.46], [5.18, 0.92, 16.05], [2.59, 4.59, 16.05], [3.23, 0.92, 16.05], [0.64, 4.59, 16.05], [5.18, 3.67, 17.64], [2.59, 1.84, 17.64], [3.23, 3.67, 17.64], [0.64, 1.84, 17.64], [5.18, 0.92, 19.24], [2.59, 4.6, 19.22], [3.23, 0.92, 19.23], [0.64, 4.6, 19.22], [5.18, 3.68, 20.81], [2.6, 1.84, 20.83], [3.23, 3.67, 20.77], [0.64, 1.84, 20.83], [0.0, 0.92, 22.41], [2.59, 4.56, 22.38], [3.23, 0.88, 22.42], [0.65, 4.61, 22.39], [5.16, 3.75, 23.99], [2.62, 1.83, 23.99], [3.26, 3.6, 23.84], [0.65, 1.86, 24.03], [0.93, 3.29, 44.69], [0.2, 1.26, 44.3], [2.42, 3.78, 43.96], [1.99, 5.42, 43.19], [3.64, 2.64, 43.17], [0.15, 3.98, 42.27], [2.81, 1.25, 42.21], [4.11, 0.33, 41.3], [1.53, 2.19, 41.27], [2.79, 4.03, 40.35], [0.22, 1.26, 40.36], [4.5, 2.65, 39.47], [1.1, 5.41, 39.44], [2.8, 1.27, 38.56], [0.21, 4.02, 38.55], [1.5, 3.08, 37.63], [4.1, 4.96, 37.63], [0.21, 1.27, 36.71], [2.8, 4.02, 36.71], [1.91, 5.4, 35.8], [3.69, 2.64, 35.8], [0.21, 4.02, 34.9], [2.8, 1.27, 34.89], [4.09, 0.33, 33.97], [1.51, 2.21, 33.97], [2.8, 4.02, 33.05], [0.21, 1.27, 33.05], [4.5, 2.65, 32.14], [1.1, 5.4, 32.15], [2.8, 1.27, 31.24], [0.21, 4.02, 31.24], [1.48, 3.1, 30.29], [4.12, 4.94, 30.26], [0.22, 1.26, 29.3], [2.81, 3.99, 29.37], [2.1, 5.3, 28.28], [3.56, 2.56, 28.46], [0.19, 3.95, 27.75], [2.58, 1.39, 27.41], [3.38, 1.2, 25.73], [0.88, 1.92, 27.03], [2.71, 4.29, 25.89], [0.07, 1.02, 25.62], [0.35, 4.72, 25.61]], "relaxed_positions_A": [[5.06, 0.73, 6.74], [2.46, 4.78, 6.73], [3.25, 0.93, 6.51], [0.66, 4.57, 6.51], [5.18, 3.65, 8.06], [2.59, 1.86, 8.06], [3.23, 3.68, 8.09], [0.64, 1.84, 8.1], [5.18, 0.91, 9.71], [2.59, 4.6, 9.71], [3.22, 0.93, 9.68], [0.63, 4.58, 9.68], [5.18, 3.67, 11.28], [2.59, 1.84, 11.28], [3.23, 3.67, 11.28], [0.64, 1.84, 11.28], [5.18, 0.92, 12.87], [2.59, 4.59, 12.87], [3.23, 0.92, 12.87], [0.64, 4.59, 12.87], [5.18, 3.67, 14.46], [2.59, 1.84, 14.46], [3.23, 3.67, 14.46], [0.64, 1.84, 14.46], [5.18, 0.92, 16.05], [2.59, 4.59, 16.05], [3.23, 0.92, 16.05], [0.64, 4.59, 16.05], [5.18, 3.67, 17.64], [2.59, 1.84, 17.64], [3.23, 3.67, 17.64], [0.64, 1.84, 17.64], [5.18, 0.92, 19.24], [2.59, 4.6, 19.22], [3.23, 0.92, 19.24], [0.64, 4.6, 19.23], [5.17, 3.68, 20.81], [2.6, 1.84, 20.83], [3.23, 3.67, 20.78], [0.64, 1.84, 20.84], [-0.0, 0.92, 22.41], [2.59, 4.57, 22.37], [3.23, 0.89, 22.42], [0.64, 4.61, 22.39], [5.15, 3.74, 23.99], [2.62, 1.84, 23.99], [3.25, 3.61, 23.85], [0.65, 1.86, 24.04], [0.94, 3.29, 44.71], [0.2, 1.26, 44.32], [2.43, 3.78, 43.97], [1.99, 5.42, 43.2], [3.65, 2.64, 43.19], [0.15, 3.98, 42.29], [2.82, 1.25, 42.23], [4.12, 0.33, 41.31], [1.54, 2.19, 41.28], [2.8, 4.03, 40.37], [0.23, 1.26, 40.38], [4.51, 2.65, 39.48], [1.11, 5.41, 39.45], [2.81, 1.27, 38.57], [0.22, 4.02, 38.56], [1.51, 3.08, 37.64], [4.11, 4.96, 37.64], [0.22, 1.27, 36.72], [2.81, 4.02, 36.72], [1.92, 5.4, 35.82], [3.7, 2.64, 35.82], [0.22, 4.02, 34.91], [2.81, 1.27, 34.91], [4.1, 0.33, 33.98], [1.51, 2.21, 33.99], [2.81, 4.02, 33.06], [0.22, 1.27, 33.07], [4.51, 2.65, 32.16], [1.11, 5.4, 32.16], [2.81, 1.27, 31.26], [0.22, 4.02, 31.25], [1.49, 3.09, 30.32], [4.13, 4.93, 30.28], [0.23, 1.25, 29.32], [2.82, 3.98, 29.39], [2.11, 5.27, 28.28], [3.57, 2.53, 28.5], [0.19, 3.93, 27.76], [2.58, 1.39, 27.42], [3.38, 1.22, 25.74], [0.87, 1.91, 27.06], [2.71, 4.3, 25.89], [0.07, 1.02, 25.63], [0.35, 4.72, 25.62]], "largest_force_eV_per_A": 0.049}, "notes_on_the_results": {"warnings": ["CaGeN₂'s bare levels, and so the dipole, are those of its partly filled plane, and may be far from a real surface's. So may the line-up, where the crystals hardly bond.", "The joined cell has rearranged, moving an atom of N in CaGeN₂ by 1.5 Å, and another search could end elsewhere."]}, "run_times": ["structure search with the learned potential PET-MAD and D3 (92 atoms): 243 s on 16 vCPUs (Intel Xeon).", "r²SCAN+rVV10 potentials and edges of a bulk crystal in our DFT code, 2 runs (4 to 8 atoms): 5 to 6 s each on 16 vCPUs (AMD EPYC, Intel Xeon).", "HSE06 band edges of a bulk crystal in our DFT code, 2 runs (4 to 8 atoms): 9 s each on 16 vCPUs (Intel Xeon).", "r²SCAN+rVV10 relaxation of a slab in our DFT code, 3 runs (44 to 92 atoms): 55 to 226 s each on 16 vCPUs (AMD EPYC).", "r²SCAN+rVV10 single point of a slab in our DFT code, 3 runs (44 to 92 atoms): 24 to 90 s each on 16 vCPUs (AMD EPYC)."]}